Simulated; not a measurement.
{"title": "A surface atom desorbs with its end groups (the surface: bare bixbyite In₂O₃(111); the earlier steps: 3 × HBr on one In; what leaves with it: Br₃; the atom: In)", "sort": "a surface atom desorbs with its end groups", "series": [{"series": "A surface atom desorbs with its end groups (the earlier steps: 3 × HBr on one cation; what leaves with it: Br₃)", "what_changes": "the surface and its site", "here": "bare bixbyite In₂O₃(111); In"}, {"series": "A surface atom desorbs with its end groups (the surface: bare bixbyite In₂O₃(111); the earlier steps: 3 × HX on one In; what leaves with it: X₃; the atom: In)", "what_changes": "the halogen X", "here": "Br"}], "method": "The structures were to be converged with r²SCAN+rVV10 on a slab, in the DFT code, after any search for them with a learned potential.", "no_result": "The step wasn't searched, since the product of the earlier step *InBr + *O + HBr(g) → *InBr–Br + *O–H rearranged as it relaxed. ", "run_times": ["search for the lowest product with the learned potential PET-MAD and D3(BJ), 3 runs (122 to 124 atoms): 286 to 380 s each on 16 vCPUs (AMD EPYC, Intel Xeon).", "r²SCAN+rVV10 relaxation, with the learned potential PET-MAD choosing the steps, 6 runs (120 to 124 atoms): 57 to 149 s each on 16 vCPUs (AMD EPYC, Intel Xeon).", "r²SCAN+rVV10 single point, with a search for lower electronic states, 6 runs (120 to 124 atoms): 75 to 265 s each on 16 vCPUs (AMD EPYC, Intel Xeon).", "r²SCAN+rVV10 relaxation of a molecule in the DFT code, with the learned potential PET-MAD choosing the steps (2 atoms): 13 s on 8 vCPUs (AMD EPYC).", "r²SCAN+rVV10 single point of a molecule in the DFT code, with a search for lower electronic states (2 atoms): 16 s on 8 vCPUs (AMD EPYC)."]}